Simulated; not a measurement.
{"film": "amorphous Sn–Zn oxide (Sn:Zn = 1:2)", "defect": "an oxygen vacancy", "series": "Oxygen vacancies in amorphous Sn–Zn oxide (Sn:Zn = 1:2), from site to site", "method": "Plane-wave PAW DFT in our DFT code, at the one k-point (¼, ¼, ¼) and at the film's own fixed lattice. r²SCAN found the structures, with the middle of a smooth cutoff at 330 eV in the searches and then at 540 eV. HSE06, DD-PBE0 and HISS are single points at those structures, at 510 eV. DD-PBE0 has 1/ε∞ = 0.269 of exact exchange, by the film's calculated ε∞, and HISS is a double range-separated hybrid. An even number of electrons was relaxed without spin, and then tested for a lower magnetic state in r²SCAN, but in the hybrids only at saddles with a narrow gap. \"HSE06, relaxed\" is no single point, but has each structure converged again in HSE06. At each charge DFT relaxed starting structures about the site, and for a full shell that stayed there a learned potential proposed more. The lowest form at the site was taken, which needn't be the lowest in the cell. Where hops were searched, it then settled, step by step, into any lower minimum that it reaches with its electrons kept, either over less than 0.2 eV or, if that minimum is no hop away, by a way no higher than its lowest hop. Values are for the settled form unless they say otherwise. A vacancy lies at that O site of the perfect film which is left over when all O are matched to those by the least movement, so it can move while trapped electrons stay on some of the same metals. An ionised one often settles at another site, and its main level then includes that move. Annealing, which wasn't done, would let an ionised one find lower sites and the glass close up further about it, and so raise its levels. Where no other start held two electrons, some moved metals or an O by 1 to 3 Å to make room for them, and how fast such a form arises is unknown. A hop moves an O or H by over 1.5 Å to another site, or changes what an H is bonded to. It keeps any trapped electrons at every minimum and saddle on its way, and in r²SCAN has a barrier back of at least 0.15 eV. Its barrier is r²SCAN's highest saddle over the start, with no zero-point energy or correction for images. Where it has several, those within 0.1 eV of that one were tested too, and some lower ones, as where its prefactor is large. Its rate adds the waiting time over any of them that lengthens the wait by a quarter or more in some method. An untested one may still be the slowest. A rate is along that one way, and counts no time in any minimum but the start. A hop's end may fall further. A single hop may be undone, so these aren't the activation energies of diffusion. Climbing-image nudged elastic bands (NEBs) ran towards the likeliest neighbouring minima. A saddle was sought at each hump, and any that converged was relaxed down both sides, until saddles, or NEBs with no hump, joined the two ends, or a few rounds had run. The lowest hops found are given, with each sort of end in turn. Rates are from harmonic transition-state theory with quantum modes and no thermal expansion, times Skodje and Truhlar's tunnelling factor for a parabolic barrier. A prefactor is one saddle's rate divided by exp(−barrier/kT), so it includes the zero-point energy, which the barrier leaves out. Every method's rate has r²SCAN's prefactor, in which any other mode within 15 cm⁻¹ of zero counts as 15. The modes are the whole cell's, at the lower cutoff. Structures and charges are r²SCAN's. A metal counts as bonded to O and to H within 2.6 and 2.35 Å for Sn and 2.5 and 2.25 Å for Zn. A bond to O is broken or made if it passes that by 0.15 Å on both sides. Coordinates are in Å from the O, the vacant site, the H or the middle of two H.", "film's_making": "The film is modelled by 6 cubic and periodic cells of 154 atoms, with no surface and no hydrogen of their own. They're fully oxidised (Sn at +4, Zn at +2), so no cation dopes them, and they have no carriers. A learned potential cooled each from a melt, at 30 K/ps from 1,900 to 700 K, at no pressure. Its cations began mixed at random, and cells so small can't show whether they would separate. 1 more of this film's cells was dropped for beginning to crystallise. r²SCAN relaxed the cells to zero pressure, though a cube keeps a shear stress, mostly of 1 to 2 GPa, and aged them: it put a vacancy (neutral, and +2) or a proton at each O, or a hydride beside each metal atom, relaxed, undid that and relaxed again, and kept forms that were over 0.04 eV lower with no O–O or metal–metal bond. A wider search can still find lower ones. A sputtered or ALD film isn't made so, and its structure may differ.", "known_errors": "A random sample of defects was repeated, across some tens of amorphous oxides of In or Sn with various other cations. At the same structures, 55 r²SCAN barriers differed in VASP by 0.04 eV (root mean square; 5% of their mean). Against the RPA at the same structures, 227 barriers differed by 14% of their mean in r²SCAN, 8% in HSE06, 7% in DD-PBE0 and 18% in HISS (root mean squares). On average r²SCAN's were 7% lower, and HISS's 7% higher. The following tests are of the same methods in amorphous In–Ga–Zn oxides, and not in this film. At 34 sites r²SCAN's search was repeated with twice the effort and another seed. Of their 50 lowest barriers, 37 stayed within 0.05 eV. The rest moved by a median of 24%, and three several-fold, mostly as the defect began in another form. At the full cutoff and with opposite finite differences, 12 hops' r²SCAN prefactors moved by 0.08 of a decade (root mean square; 20%), but the harmonic approximation itself wasn't tested. Converged again in cells eight times as large, in r²SCAN at the lower cutoff, 61 barriers moved by 0.10 eV (root mean square; 12% of their mean), and most where the defect rearranges the film widely. Nine more had saddles whose filled level lay over r²SCAN's conduction edge or within 0.3 eV of it, and at least four of those ionised. Even with their electrons kept at the defect, the nine fell by 25% on average (17% in HSE06 at those structures), and two by over 75%. ", "lab_check": "Nothing that this method gives for defects in this film has been checked against measurements. Against six measured amorphous oxides with Sn or Mg, HSE06's gaps were on average 31% too narrow, and HISS's and DD-PBE0's 12 and 15% off (root mean squares). What follows is of the same method in oxides of In, Ga and Zn alone. We found no measured barrier or rate that is known to be this defect's, so these values are unchecked. Models of films' anneals and transistors' drift that were built on like calculations have missed their tests against measurements.", "cell": {"atoms": "Sn22 Zn44 O88", "side_Å": 12.39, "film's_density_g/cm³": 5.98}, "site": "cell 2, site 92 (Sn3Zn), an O that was chosen at random, apart from its cell's others", "charges": [{"charge": "+2", "start": {"vacant_O_site_in_the_perfect_film": {"its_metals_(and_how_many_O_each_has)": "Sn at 2.06 Å (6 O), Zn at 2.08 Å (4 O), Sn at 2.14 Å (6 O), Sn at 2.38 Å (6 O)", "Bader_charge_e": -1.32, "electron's_potential_energy_over_the_mean_at_O_eV": -0.59}}, "search": "12 relaxations at neighbouring places, 19 NEBs and 21 saddles", "hops": [{"hop": "the vacancy moves", "saddles_on_the_way": 1, "film's_change": {"furthest_move": "O by 1.92 Å", "move_over_0.5_Å": "2 O and 1 Zn", "bonds_broken": "1 Sn–O and 2 Zn–O", "bonds_made": "1 Sn–O and 2 Zn–O"}, "saddle": {"its_unstable_mode_moves_most": "O", "moving_O's_metals": "Zn at 2.03 Å (4 O), Sn at 2.05 Å (5 O), Zn at 2.23 Å (5 O)", "atoms_within_3.5_Å_of_the_moving_O_xyz": "O 0.00 0.00 0.00; Zn -1.69 -1.03 -0.43; Sn 1.73 -0.32 -1.05; Zn 0.53 1.60 1.47; O 2.28 -0.39 0.97; Sn 0.93 -1.66 1.87; O -0.24 -0.16 2.69; O 0.70 -0.03 -2.71; Sn -0.84 1.24 -2.50; O -2.25 -0.09 -2.02; O -2.80 -1.06 1.20; O -1.27 -2.81 -1.05", "imaginary_wavenumber_cm⁻¹": 143}, "end": {"metals_about_the_emptied_site": "Sn2Zn2"}, "end_over_the_start_eV": {"r²SCAN": -0.65, "HSE06": -0.75, "DD-PBE0": -0.79, "HISS": -1.03, "HSE06, relaxed": -0.73}, "barrier_eV": {"r²SCAN": 0.28, "HSE06": 0.26, "DD-PBE0": 0.25, "HISS": 0.22, "HSE06, relaxed": 0.28}, "barrier's_range_across_methods": {"eV": 0.06, "percent_of_their_mean": 23}, "repeats": [{"method": "Exact exchange with RPA correlation in our DFT code, on r²SCAN's orbitals, with a screening cutoff of 200 eV and at the same k-point and structures. The program warns of so coarse a mesh, but in one InGaZnO₄ cell a 2×2×2 one moved a level and two barriers by under 0.01 eV (about 1% of a barrier).", "barrier_eV": 0.26}], "zero-point_change_eV": 0.01, "rates": {"100 °C": {"prefactor_THz": 1.9, "log10_of_the_rate_per_second": {"r²SCAN": 8.5, "HSE06": 8.8, "DD-PBE0": 8.9, "HISS": 9.3, "HSE06, relaxed": 8.5}, "range_in_decades": 0.8}, "250 °C": {"prefactor_THz": 2.1, "log10_of_the_rate_per_second": {"r²SCAN": 9.6, "HSE06": 9.8, "DD-PBE0": 9.9, "HISS": 10.2, "HSE06, relaxed": 9.6}, "range_in_decades": 0.6}, "400 °C": {"prefactor_THz": 2.1, "log10_of_the_rate_per_second": {"r²SCAN": 10.2, "HSE06": 10.4, "DD-PBE0": 10.4, "HISS": 10.7, "HSE06, relaxed": 10.2}, "range_in_decades": 0.5}}}, {"hop": "the vacancy moves", "saddles_on_the_way": 3, "film's_change": {"furthest_move": "O by 1.69 Å", "move_over_0.5_Å": "6 O and 3 Zn", "bonds_broken": "1 Sn–O and 6 Zn–O", "bonds_made": "1 Sn–O and 5 Zn–O"}, "saddle": {"its_unstable_mode_moves_most": "O", "moving_O's_metals": "Sn at 1.94 Å (5 O), Sn at 2.06 Å (6 O)", "atoms_within_3.5_Å_of_the_moving_O_xyz": "O 0.00 0.00 0.00; Sn 1.62 0.40 1.00; Sn -0.96 1.82 -0.13; O 0.17 1.93 1.69; O -2.62 0.62 0.16; Zn -2.22 -0.63 1.50; O -1.48 -1.03 -2.13; O 2.21 0.31 -1.74; O 0.78 -2.55 -1.02; O -1.34 -2.26 1.12; Sn -1.26 -2.52 -0.88; O -0.76 1.92 -2.14; O 2.64 -1.36 0.69; Zn 0.80 1.03 -2.84; Zn 2.04 -1.53 -2.07; O 2.89 1.84 0.50", "imaginary_wavenumber_cm⁻¹": 62}, "end": {"metals_about_the_emptied_site": "Sn2Zn"}, "end_over_the_start_eV": {"r²SCAN": 0.15, "HSE06": 0.24, "DD-PBE0": 0.25, "HISS": 0.38, "HSE06, relaxed": 0.25}, "barrier_eV": {"r²SCAN": 0.34, "HSE06": 0.38, "DD-PBE0": 0.39, "HISS": 0.48}, "barrier's_range_across_methods": {"eV": 0.13, "percent_of_their_mean": 33}, "zero-point_change_eV": 0.0, "rates": {"100 °C": {"prefactor_THz": 0.16, "log10_of_the_rate_per_second": {"r²SCAN": 6.6, "HSE06": 6.1, "DD-PBE0": 6.0, "HISS": 4.8}, "range_in_decades": 1.8}, "250 °C": {"prefactor_THz": 0.16, "log10_of_the_rate_per_second": {"r²SCAN": 7.9, "HSE06": 7.6, "DD-PBE0": 7.5, "HISS": 6.6}, "range_in_decades": 1.3}, "400 °C": {"prefactor_THz": 0.16, "log10_of_the_rate_per_second": {"r²SCAN": 8.6, "HSE06": 8.4, "DD-PBE0": 8.3, "HISS": 7.6}, "range_in_decades": 1.0}}, "notes": ["At the saddle, relaxing in HSE06 led to another structure, with a move of 0.8 Å, so that has no value."]}, {"hop": "the vacancy moves", "saddles_on_the_way": 1, "film's_change": {"furthest_move": "O by 1.51 Å", "move_over_0.5_Å": "3 O", "bonds_broken": "1 Sn–O", "bonds_made": "2 Sn–O"}, "saddle": {"its_unstable_mode_moves_most": "O", "moving_O's_metals": "Zn at 1.90 Å (4 O), Zn at 1.93 Å (4 O)", "atoms_within_3.5_Å_of_the_moving_O_xyz": "O 0.00 0.00 0.00; Zn -1.10 1.53 0.23; Zn -0.45 -1.65 0.90; Sn -0.46 -0.85 -2.41; O 0.95 -2.45 -0.28; Sn 1.41 0.50 2.34; O 1.48 -0.50 -2.38; O 0.23 -1.06 2.80; Sn 2.50 -1.42 -0.90; Sn 2.23 2.06 -0.57; O 0.53 3.06 0.23; O -2.29 1.33 1.78; O -1.68 2.32 -1.41; O 2.64 -1.02 1.49; O -2.44 -0.89 -2.04; O 1.21 2.28 -2.23", "imaginary_wavenumber_cm⁻¹": 222}, "end": {"metals_about_the_emptied_site": "SnZn3"}, "end_over_the_start_eV": {"r²SCAN": -0.29, "HSE06": -0.23, "DD-PBE0": -0.21, "HISS": -0.14, "HSE06, relaxed": -0.21}, "barrier_eV": {"r²SCAN": 0.53, "HSE06": 0.71, "DD-PBE0": 0.74, "HISS": 0.94, "HSE06, relaxed": 0.69}, "barrier's_range_across_methods": {"eV": 0.41, "percent_of_their_mean": 57}, "zero-point_change_eV": -0.06, "rates": {"100 °C": {"prefactor_THz": 18.0, "log10_of_the_rate_per_second": {"r²SCAN": 6.1, "HSE06": 3.7, "DD-PBE0": 3.3, "HISS": 0.6, "HSE06, relaxed": 4.0}, "range_in_decades": 5.5}, "250 °C": {"prefactor_THz": 14.0, "log10_of_the_rate_per_second": {"r²SCAN": 8.0, "HSE06": 6.3, "DD-PBE0": 6.0, "HISS": 4.1, "HSE06, relaxed": 6.5}, "range_in_decades": 3.9}, "400 °C": {"prefactor_THz": 13.0, "log10_of_the_rate_per_second": {"r²SCAN": 9.1, "HSE06": 7.8, "DD-PBE0": 7.6, "HISS": 6.1, "HSE06, relaxed": 8.0}, "range_in_decades": 3.1}}}]}, {"charge": "0", "start": {"vacant_O_site_in_the_perfect_film,_which_isn't_the_chosen_one": {"its_metals_(and_how_many_O_each_has)": "Zn at 2.02 Å (4 O), Zn at 2.09 Å (4 O), Sn at 2.15 Å (6 O), Sn at 2.17 Å (6 O)", "Bader_charge_e": -1.31, "electron's_potential_energy_over_the_mean_at_O_eV": -0.58}, "trapped_electrons": {"of_the_highest_filled_level": "Sn with 5 O has 18% (and gains 0.75 e), Zn with 3 O has 16% (and gains 0.37 e)", "closest_of_those_metals": "Sn–Zn at 2.70 Å, against 3.71 in the perfect film"}}, "search": "21 relaxations at neighbouring places, 36 NEBs and 28 saddles", "ionising": "It can give electrons to the conduction band. In r²SCAN the lowest such way found has its top 0.45 eV over the start. That is only an upper bound, and has no rate, since the band lies well over its true edge at this k-point. That way is lower than any hop that was found at this charge, so in r²SCAN it would probably ionise first.", "hops": [{"hop": "the vacancy moves", "saddles_on_the_way": 3, "at_the_highest": "a rearrangement on the way", "film's_change": {"furthest_move": "O by 2.40 Å", "move_over_0.5_Å": "4 O and 6 Zn", "bonds_broken": "1 Sn–O and 8 Zn–O", "bonds_made": "1 Sn–O and 9 Zn–O"}, "saddle": {"its_unstable_mode_moves_most": "O", "moving_O's_metals": "Sn at 2.01 Å (5 O), Zn at 2.05 Å (4 O), Zn at 2.08 Å (4 O)", "atoms_within_3.5_Å_of_the_moving_O_xyz": "O 0.00 0.00 0.00; Sn -0.13 0.13 -2.00; Zn 1.84 0.65 0.64; Zn -1.03 -0.65 1.69; Zn -0.54 -2.65 -0.61; Sn -1.26 2.26 1.34; O -1.15 -2.53 1.24; O -1.85 2.39 -0.62; O 1.83 -0.30 -2.47; O 0.67 2.05 -2.29; O -2.64 0.61 1.71; O 2.37 -0.31 2.21; O 1.15 -2.82 -1.32; O 2.92 1.63 -0.54; O -0.09 -0.35 3.41", "imaginary_wavenumber_cm⁻¹": 132}, "end": {"trapped_electrons": {"of_the_highest_filled_level": "Sn with 4 O has 24% (and gains 0.98 e), Zn with 3 O has 9% (and gains 0.19 e)", "closest_of_those_metals": "Sn–Zn at 2.66 Å, against 3.25 in the perfect film"}, "metals_about_the_emptied_site": "SnZn2"}, "end_over_the_start_eV": {"r²SCAN": -0.78, "HSE06": -0.84, "DD-PBE0": -0.86, "HISS": -1.04, "HSE06, relaxed": -0.83}, "barrier_eV": {"r²SCAN": 0.74, "HSE06": 0.92, "DD-PBE0": 1.01, "HISS": 1.25, "HSE06, relaxed": 0.93}, "barrier's_range_across_methods": {"eV": 0.51, "percent_of_their_mean": 53}, "zero-point_change_eV": -0.02, "rates": {"100 °C": {"prefactor_THz": 7.5, "log10_of_the_rate_per_second": {"DD-PBE0": -0.8}}, "250 °C": {"prefactor_THz": 7.1, "log10_of_the_rate_per_second": {"DD-PBE0": 3.1}}, "400 °C": {"prefactor_THz": 6.9, "log10_of_the_rate_per_second": {"DD-PBE0": 5.3}}}, "notes": ["At the saddle, in r²SCAN, HSE06, HISS and relaxed HSE06, the highest filled level lies over the conduction edge or within 0.3 eV of it, so in a larger cell the band may take its electrons."]}], "notes": ["The search went on past any minimum in which its electrons stayed on the same two metals, or in the same lone pair of a Sn, Sb or Ge, and counted that as its own site."]}], "note_on_the_runs": "A run of rough relaxations has up to four, with the time of all and the steps of the longest.", "run_times": ["rough r²SCAN relaxations of a search, in our DFT code, 10 runs (153 atoms): 147 to 1,057 s each on 4 vCPUs (AMD EPYC, Intel Xeon).", "rough r²SCAN bands, with their saddles and descents, in our DFT code, 55 runs (153 atoms): 164 to 4,521 s each on 4 vCPUs (AMD EPYC, Intel Xeon).", "r²SCAN saddle search and single point, in our DFT code, 4 runs (153 atoms): 262 to 1,069 s each on 8 vCPUs (AMD EPYC, Intel Xeon).", "single points in HSE06, DD-PBE0, HISS, with the search for lower states, in our DFT code, 8 runs (153 atoms): 34 to 106 s each on one H100.", "HSE06 saddle search and single point, in our DFT code, 4 runs (153 atoms): 25 to 66 s each on one H100.", "r²SCAN relaxation and single point, in our DFT code, 5 runs (153 atoms): 165 to 577 s each on 8 vCPUs (AMD EPYC, Intel Xeon).", "HSE06 relaxation and single point, in our DFT code, 4 runs (153 atoms): 19 to 20 s each on one H100.", "the whole cell's rough r²SCAN force constants, by finite differences, in our DFT code, 6 runs (153 atoms): 134 to 139 s each on one H100.", "single point with r²SCAN, then the RPA, in our DFT code, 3 runs (153 atoms): 72 to 79 s each on one H100."]}